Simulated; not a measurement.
{"series": "Selective deposition: HfCp(NMe₂)₃ [(cyclopentadienyl)tris(dimethylamido)hafnium] on a layer of pyrrole on each surface", "what_changes": "the surface", "about": "These values are gathered from the members' own records, and the series may have further members that aren't given here. A pair of members is compared in the methods that have both. The methods disagree on it if two put it in opposite orders, each by more than any stated margin, and it's otherwise too close to tell if one is within that margin. Signs are counted likewise. A percentage is null where the mean size is within the margin. Agreement between methods doesn't show that they're right.", "quantities": [{"quantity": "the whole precursor's adsorption energy on the full layer, in eV", "methods_and_checks": ["Plane-wave PAW DFT on slabs in the DFT code. Learned potentials proposed the structures, r²SCAN+rVV10 converged them, and any other method is a single point on those. Energies have no zero-point terms. Each member has the fastest of its searched reactions, by transition-state theory at 250 °C and 10 Pa, so the sort can change along the series. A product can fall back until its by-product leaves, or until a further step uses it up, which is assumed to take a second. An H atom that splits off an arriving molecule on a metal is assumed not to return. The layer is one packing in a small periodic cell, on an ideal slab, and a missing molecule repeats in every cell. A real layer has a range of gaps, and boundaries and dirt, and can spread aside to make room. A co-reactant can also change it, as by hydrolysing a silane's remaining ligands. So these numbers don't say whether a real film grows. No barrier in a layer has been checked against a measurement. Forty cases on layers were searched again, from another seed and with twice the effort. In r²SCAN+rVV10, 76 bound states moved by 0.06 eV on average (5% of the binding), and three were lower by 0.2 to 0.9 eV. 126 reactions' tops moved by 0.15 eV (13% of their mean distance from the gas's level): 12 were lower by 0.2 to 1.3 eV, and 14 higher by 0.2 to 1.0. So the fastest rate at 250 °C moved over a hundredfold on 17 of 75 faces. Both searches share their potentials and their rules for sites, and can miss the same path. These are calculated steps on ideal slabs, and no forecast of whether or where a film grows, even where the methods agree. A rule that we built on such steps called 22 of 50 published cases of selective deposition rightly (44%), where always saying “no selectivity” gets 25."], "members": [{"member": "amorphous HfO₂ with 6.7 OH per nm²", "r²SCAN+rVV10": -1.01, "rev-vdW-DF2": -0.87, "optB88-vdW": -1.27, "HSE06-D3(BJ)": -1.11, "ωB97M-V": -1.18}, {"member": "bare Cu(111)", "r²SCAN+rVV10": -0.92, "rev-vdW-DF2": -0.82, "optB88-vdW": -1.13}, {"member": "bare W(110)", "r²SCAN+rVV10": -1.06, "rev-vdW-DF2": -0.93, "optB88-vdW": -1.26}], "agreement": {"margin": 0.1, "all methods": {"on_each_member's_sign": {"agree": 3, "disagree": 0}, "on_each_pair's_order": {"agree": 1, "disagree": 0, "too_close_to_tell": 2}}, "rev-vdW-DF2 against r²SCAN+rVV10": {"on_each_member's_sign": {"agree": 3, "disagree": 0}, "on_each_pair's_order": {"agree": 1, "disagree": 0, "too_close_to_tell": 2}, "mean_difference": 0.123, "mean_absolute_difference_as_percent_of_the_mean_size": 12.4, "mean_absolute_difference_in_changes_between_members_as_percent_of_their_mean_size": null}, "optB88-vdW against r²SCAN+rVV10": {"on_each_member's_sign": {"agree": 3, "disagree": 0}, "on_each_pair's_order": {"agree": 1, "disagree": 0, "too_close_to_tell": 2}, "mean_difference": -0.223, "mean_absolute_difference_as_percent_of_the_mean_size": 22.4, "mean_absolute_difference_in_changes_between_members_as_percent_of_their_mean_size": null}}}, {"quantity": "the energy of the fastest reaction's top on the full layer, from the reactants, in eV", "methods_and_checks": ["Plane-wave PAW DFT on slabs in the DFT code. Learned potentials proposed the structures, r²SCAN+rVV10 converged them, and any other method is a single point on those. Energies have no zero-point terms. Each member has the fastest of its searched reactions, by transition-state theory at 250 °C and 10 Pa, so the sort can change along the series. A product can fall back until its by-product leaves, or until a further step uses it up, which is assumed to take a second. An H atom that splits off an arriving molecule on a metal is assumed not to return. The layer is one packing in a small periodic cell, on an ideal slab, and a missing molecule repeats in every cell. A real layer has a range of gaps, and boundaries and dirt, and can spread aside to make room. A co-reactant can also change it, as by hydrolysing a silane's remaining ligands. So these numbers don't say whether a real film grows. No barrier in a layer has been checked against a measurement. Forty cases on layers were searched again, from another seed and with twice the effort. In r²SCAN+rVV10, 76 bound states moved by 0.06 eV on average (5% of the binding), and three were lower by 0.2 to 0.9 eV. 126 reactions' tops moved by 0.15 eV (13% of their mean distance from the gas's level): 12 were lower by 0.2 to 1.3 eV, and 14 higher by 0.2 to 1.0. So the fastest rate at 250 °C moved over a hundredfold on 17 of 75 faces. Both searches share their potentials and their rules for sites, and can miss the same path. These are calculated steps on ideal slabs, and no forecast of whether or where a film grows, even where the methods agree. A rule that we built on such steps called 22 of 50 published cases of selective deposition rightly (44%), where always saying “no selectivity” gets 25."], "members": [{"member": "amorphous HfO₂ with 6.7 OH per nm²", "note": "[C₄H₄N]* + HfCp(NMe₂)₃ → NMe₂* + [C₄H₄N]Hf(C₅H₅)(NMe₂)₂, where the inhibitor's group is in square brackets. Somewhere on its path other bonds changed too, or an inhibitor was pushed up.", "r²SCAN+rVV10": 0.29, "rev-vdW-DF2": 0.54, "optB88-vdW": 0.08, "HSE06-D3(BJ)": 0.19, "ωB97M-V": 0.01}, {"member": "bare Cu(111)", "note": "HfCp(NMe₂)₃ → C₁₁H₂₂HfN₃* + H*, by C–H scission. Its product has a HfC₁₁H₂₂N₃ with no bond to the face or the layer. Whether that would stay wasn't calculated. Somewhere on its path inhibitors have moved across the face, with no barrier calculated for that.", "r²SCAN+rVV10": 0.11, "rev-vdW-DF2": 0.31, "optB88-vdW": -0.05}, {"member": "bare W(110)", "note": "[C₄H₃N]H* + HfCp(NMe₂)₃ → [C₄H₃N]Hf(C₅H₅)(NMe₂)₂* + HNMe₂, where the inhibitor's group is in square brackets.", "r²SCAN+rVV10": 0.57, "rev-vdW-DF2": 0.64, "optB88-vdW": 0.23}], "agreement": {"margin": 0.1, "all methods": {"on_each_member's_sign": {"agree": 1, "disagree": 0, "too_close_to_tell": 2}, "on_each_pair's_order": {"agree": 2, "disagree": 0, "too_close_to_tell": 1}}, "rev-vdW-DF2 against r²SCAN+rVV10": {"on_each_member's_sign": {"agree": 3, "disagree": 0}, "on_each_pair's_order": {"agree": 2, "disagree": 0, "too_close_to_tell": 1}, "mean_difference": 0.173, "mean_absolute_difference_as_percent_of_the_mean_size": 53.6, "mean_absolute_difference_in_changes_between_members_as_percent_of_their_mean_size": 39.1}, "optB88-vdW against r²SCAN+rVV10": {"on_each_member's_sign": {"agree": 1, "disagree": 0, "too_close_to_tell": 2}, "on_each_pair's_order": {"agree": 3, "disagree": 0}, "mean_difference": -0.237, "mean_absolute_difference_as_percent_of_the_mean_size": 73.2, "mean_absolute_difference_in_changes_between_members_as_percent_of_their_mean_size": 39.1}}}, {"quantity": "the whole precursor's adsorption energy on the layer with one molecule missing, in eV", "methods_and_checks": ["Plane-wave PAW DFT on slabs in the DFT code. Learned potentials proposed the structures, r²SCAN+rVV10 converged them, and any other method is a single point on those. Energies have no zero-point terms. Each member has the fastest of its searched reactions, by transition-state theory at 250 °C and 10 Pa, so the sort can change along the series. A product can fall back until its by-product leaves, or until a further step uses it up, which is assumed to take a second. An H atom that splits off an arriving molecule on a metal is assumed not to return. The layer is one packing in a small periodic cell, on an ideal slab, and a missing molecule repeats in every cell. A real layer has a range of gaps, and boundaries and dirt, and can spread aside to make room. A co-reactant can also change it, as by hydrolysing a silane's remaining ligands. So these numbers don't say whether a real film grows. No barrier in a layer has been checked against a measurement. Forty cases on layers were searched again, from another seed and with twice the effort. In r²SCAN+rVV10, 76 bound states moved by 0.06 eV on average (5% of the binding), and three were lower by 0.2 to 0.9 eV. 126 reactions' tops moved by 0.15 eV (13% of their mean distance from the gas's level): 12 were lower by 0.2 to 1.3 eV, and 14 higher by 0.2 to 1.0. So the fastest rate at 250 °C moved over a hundredfold on 17 of 75 faces. Both searches share their potentials and their rules for sites, and can miss the same path. These are calculated steps on ideal slabs, and no forecast of whether or where a film grows, even where the methods agree. A rule that we built on such steps called 22 of 50 published cases of selective deposition rightly (44%), where always saying “no selectivity” gets 25."], "members": [{"member": "amorphous HfO₂ with 6.7 OH per nm²", "r²SCAN+rVV10": -1.38, "rev-vdW-DF2": -1.23, "optB88-vdW": -1.65, "HSE06-D3(BJ)": -1.6, "ωB97M-V": -1.5}, {"member": "bare Cu(111)", "r²SCAN+rVV10": -1.17, "rev-vdW-DF2": -0.95, "optB88-vdW": -1.3}, {"member": "bare W(110)", "r²SCAN+rVV10": -1.19, "rev-vdW-DF2": -0.97, "optB88-vdW": -1.32}], "agreement": {"margin": 0.1, "all methods": {"on_each_member's_sign": {"agree": 3, "disagree": 0}, "on_each_pair's_order": {"agree": 2, "disagree": 0, "too_close_to_tell": 1}}, "rev-vdW-DF2 against r²SCAN+rVV10": {"on_each_member's_sign": {"agree": 3, "disagree": 0}, "on_each_pair's_order": {"agree": 2, "disagree": 0, "too_close_to_tell": 1}, "mean_difference": 0.197, "mean_absolute_difference_as_percent_of_the_mean_size": 15.8, "mean_absolute_difference_in_changes_between_members_as_percent_of_their_mean_size": 33.3}, "optB88-vdW against r²SCAN+rVV10": {"on_each_member's_sign": {"agree": 3, "disagree": 0}, "on_each_pair's_order": {"agree": 2, "disagree": 0, "too_close_to_tell": 1}, "mean_difference": -0.177, "mean_absolute_difference_as_percent_of_the_mean_size": 14.2, "mean_absolute_difference_in_changes_between_members_as_percent_of_their_mean_size": 66.7}}}, {"quantity": "the energy of the fastest reaction's top on the layer with one molecule missing, from the reactants, in eV", "methods_and_checks": ["Plane-wave PAW DFT on slabs in the DFT code. Learned potentials proposed the structures, r²SCAN+rVV10 converged them, and any other method is a single point on those. Energies have no zero-point terms. Each member has the fastest of its searched reactions, by transition-state theory at 250 °C and 10 Pa, so the sort can change along the series. A product can fall back until its by-product leaves, or until a further step uses it up, which is assumed to take a second. An H atom that splits off an arriving molecule on a metal is assumed not to return. The layer is one packing in a small periodic cell, on an ideal slab, and a missing molecule repeats in every cell. A real layer has a range of gaps, and boundaries and dirt, and can spread aside to make room. A co-reactant can also change it, as by hydrolysing a silane's remaining ligands. So these numbers don't say whether a real film grows. No barrier in a layer has been checked against a measurement. Forty cases on layers were searched again, from another seed and with twice the effort. In r²SCAN+rVV10, 76 bound states moved by 0.06 eV on average (5% of the binding), and three were lower by 0.2 to 0.9 eV. 126 reactions' tops moved by 0.15 eV (13% of their mean distance from the gas's level): 12 were lower by 0.2 to 1.3 eV, and 14 higher by 0.2 to 1.0. So the fastest rate at 250 °C moved over a hundredfold on 17 of 75 faces. Both searches share their potentials and their rules for sites, and can miss the same path. These are calculated steps on ideal slabs, and no forecast of whether or where a film grows, even where the methods agree. A rule that we built on such steps called 22 of 50 published cases of selective deposition rightly (44%), where always saying “no selectivity” gets 25."], "members": [{"member": "amorphous HfO₂ with 6.7 OH per nm²", "note": "O–H* + HfCp(NMe₂)₃ → O–Hf(C₅H₅)(NMe₂)₂* + HNMe₂. Somewhere on its path other bonds changed too, or an inhibitor was pushed up.", "r²SCAN+rVV10": 0.09, "rev-vdW-DF2": 0.45, "optB88-vdW": -0.01, "HSE06-D3(BJ)": -0.05, "ωB97M-V": 0.03}, {"member": "bare Cu(111)", "note": "HfCp(NMe₂)₃ → C₁₁H₂₂HfN₃* + H*, by C–H scission. Its product has a HfC₁₁H₂₂N₃ with no bond to the face or the layer. Whether that would stay wasn't calculated.", "r²SCAN+rVV10": -0.43, "rev-vdW-DF2": -0.26, "optB88-vdW": -0.6}, {"member": "bare W(110)", "note": "HfCp(NMe₂)₃ → C₁₁H₂₂HfN₃* + H*, by C–H scission. Its product has a HfC₁₁H₂₂N₃ with no bond to the face or the layer. Whether that would stay wasn't calculated.", "r²SCAN+rVV10": -0.23, "rev-vdW-DF2": -0.04, "optB88-vdW": -0.32}], "agreement": {"margin": 0.1, "all methods": {"on_each_member's_sign": {"agree": 1, "disagree": 0, "too_close_to_tell": 2}, "on_each_pair's_order": {"agree": 3, "disagree": 0}}, "rev-vdW-DF2 against r²SCAN+rVV10": {"on_each_member's_sign": {"agree": 1, "disagree": 0, "too_close_to_tell": 2}, "on_each_pair's_order": {"agree": 3, "disagree": 0}, "mean_difference": 0.24, "mean_absolute_difference_as_percent_of_the_mean_size": 96.0, "mean_absolute_difference_in_changes_between_members_as_percent_of_their_mean_size": 36.5}, "optB88-vdW against r²SCAN+rVV10": {"on_each_member's_sign": {"agree": 2, "disagree": 0, "too_close_to_tell": 1}, "on_each_pair's_order": {"agree": 3, "disagree": 0}, "mean_difference": -0.12, "mean_absolute_difference_as_percent_of_the_mean_size": 48.0, "mean_absolute_difference_in_changes_between_members_as_percent_of_their_mean_size": 15.4}}}]}